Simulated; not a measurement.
{"property": "local vibrational modes of a defect", "host": "SiGe, ordered as zinc blende (the real alloy is random)", "formula": "SiGe", "defect": "an interstitial C", "symbol": "C_i", "charge": "-1", "space_group_of_the_host": "F-43m", "series": ["Local modes of an interstitial atom in SiGe, ordered as zinc blende (the real alloy is random)", "Local modes of C_i in SiGe, ordered as zinc blende (the real alloy is random), by charge", "Local modes of C_i(-1) across hosts"], "method": "Every value is calculated by DFT, and not measured, in the plane-wave PAW program VASP 6.6.1, and is in the meta-GGA r²SCAN unless it's under another method's name. The cell has 64 sites, on the lattice of r²SCAN in our DFT code, with a shifted 2×2×2 k-mesh, a cutoff of 500 eV and the PAW files C_GW_new, Ge_d and Si. Its charge has a uniform background, and its forces no correction for that. Each run began with a rough one in PBEsol, from neutral atoms, whose mismatch in charge can set off a BRMIX warning there. The form and spin that it starts from were the lowest at this charge in HSE06, in a search of many sites, shapes and spins in our DFT code, in which this charge is stable for some Fermi levels. That leaves out states whose carrier spreads into the host's bands. Such a search misses a lower form in about 4% of cases. r²SCAN relaxed that start, and moved the light atom (C#1) by ±0.02 Å along three axes. The other force constants began as the perfect supercell's in r²SCAN, with guessed springs for new bonds. Those that a local mode needs were then calculated, by further moves along it, until at least 95% of it lay along calculated moves. That analysis is by our own code. To compare methods, r²SCAN, the screened hybrid HSE06 and the GGAs PBEsol and RPBE were each set to relax the defect in a cell of 64 sites with one k-point, and to move it there along the highest of those modes, up to three (only the highest of a degenerate set), allowing for a small change in their shape. All keep that one lattice. Each method's own would change its values. There is no dispersion term, spin–orbit coupling, temperature or zero-point expansion of the lattice.", "lab_check": "For modes of heavier atoms, r²SCAN passed a check against 45 measured lines in semiconductors, with none in an oxide. It found no mode for one. Its harmonic values of the rest were 2.0% off on average and 9% at worst, and its changes between defects in one host were 8% off, with the right sign in 269 of the 270 that were over 3%. HSE06 was about 2% off, and PBEsol and RPBE 3 to 4% too low. Over both H and heavier atoms, 45 isotope shifts were 4.6% off. Most of the measured lines were read in abstracts, reviews and tables, and no mode in a gap of the host's bands was among them.", "known_error": "No larger cell was tried in this host. In silicon, a cell of this size with this k-mesh mostly gave wavenumbers up to 3% lower than one of 216 sites, and another structure for H beside Pt or Ag. Harder PAW files at 950 eV changed 115 defects' modes by 0.5% on average and 7% at most. Moving every atom changed three defects' by at most 0.2%. A mode near a band's edge can count as local in one cell and not in another, and one can be missed if it's weakly localised, above all in a gap, or if it lies mostly on a displaced neighbour. Under 1,000 cm⁻¹ HSE06's values, which come from its forces, are now and then rough. ", "definitions": "A local mode here lies outside the perfect crystal's phonon bands (over 1% above their top, or in a gap and 2.5% clear of them), and has at least 30% of its kinetic energy on the light atoms and their neighbours. The defect's other atoms may have modes of their own, which are given apart, and only where they were calculated and lie over 2% above the bands. The point group is that of the atoms within about 3 Å of the defect, to 0.05 Å. Modes that it makes degenerate are given as one, at their mean, since the cell's shape and its k-points can split them, and can lower the point group too. Wavenumbers are harmonic unless they're called anharmonic, and are for each element's commonest isotope. Whether a mode shows in infrared absorption or Raman scattering isn't calculated. A light atom's force constants and own wavenumbers are with every other atom held, along its three principal axes, and aren't lines of a spectrum. Its quartiles are those of the wavenumbers among which its kinetic energy along that axis is shared once all atoms move. Inside the host's bands these are rough, since they rest mostly on the perfect crystal's force constants, and are no sharp lines. A small v is a vacancy.", "notes": ["The perfect host's force constants were calculated with the PAW file Ge_d_GW in place of Ge_d."], "structure_in_r²SCAN": {"shape": "One C lies between the sites, with 2 Si at 1.77 to 1.78 Å and 1 Ge at 1.87 Å.", "point_group": "Cs", "atoms_Å": {"C#1": "0.000 0.000 0.000", "Si#2": "0.462 -1.213 -1.211", "Si#3": "0.511 1.205 1.206", "Ge#4": "-1.845 0.223 0.225", "Ge#5": "-1.056 2.602 2.603", "Si#6": "0.228 4.111 4.113"}, "largest_force_left_eV/Å": 0.005}, "electrons_in_r²SCAN": {"net_spin_μB": 1, "moments_in_the_atoms'_spheres_μB": {"Ge#4": 0.23}, "least_gap_within_one_spin_at_the_k_point_eV": 0.55, "energies_of_other_net_spins_above_it_unrelaxed_with_64_sites_and_one_k_point_eV": {"3 μB": 0.76}}, "top_of_the_host's_phonon_bands_in_r²SCAN": "416 cm⁻¹, from the force constants of a perfect cell of 216 sites.", "local_modes": [{"r²SCAN_wavenumber_cm⁻¹": 1029, "degeneracy": 1, "lies": "147% above the host's phonon bands", "shares_of_its_kinetic_energy": {"C#1": 0.83, "Si#2": 0.09, "Si#3": 0.08}, "moves_for_a_longest_of_1": {"C#1": "-0.10 0.70 0.70", "Si#2": "0.06 -0.15 -0.15", "Si#3": "-0.07 -0.14 -0.14"}, "changes_of_bonds_with_those_moves": {"C#1–Si#2": 1.2, "C#1–Si#3": -1.13, "C#1–Ge#4": -0.29}, "direction_of_C#1's_move": "6° from a ⟨110⟩ direction", "isotopes_in_r²SCAN": [{"change": "¹³C in place of ¹²C at C#1", "wavenumber_cm⁻¹": 996, "shift_cm⁻¹": -33.4}], "by_method_with_64_sites_and_one_k_point_cm⁻¹": {"r²SCAN": 1040, "HSE06": 1045, "PBEsol": 1021, "RPBE": 1030}, "methods'_range_as_%_of_their_mean": 2.3}, {"r²SCAN_wavenumber_cm⁻¹": 735, "degeneracy": 1, "lies": "77% above the host's phonon bands", "motion": "It mainly stretches Ge#4–C#1.", "shares_of_its_kinetic_energy": {"C#1": 0.84, "Ge#4": 0.08, "Si#3": 0.06}, "moves_for_a_longest_of_1": {"C#1": "1.00 0.06 0.05", "Si#2": "-0.04 0.06 0.06", "Si#3": "-0.06 -0.11 -0.11", "Ge#4": "-0.12 0.01 0.01"}, "changes_of_bonds_with_those_moves": {"C#1–Si#2": -0.28, "C#1–Si#3": -0.53, "C#1–Ge#4": 1.09}, "direction_of_C#1's_move": "4° from a ⟨100⟩ direction", "isotopes_in_r²SCAN": [{"change": "¹³C in place of ¹²C at C#1", "wavenumber_cm⁻¹": 711, "shift_cm⁻¹": -24.3}], "by_method_with_64_sites_and_one_k_point_cm⁻¹": {"r²SCAN": 726, "HSE06": 740, "PBEsol": 698, "RPBE": 697}, "methods'_range_as_%_of_their_mean": 6.1}, {"r²SCAN_wavenumber_cm⁻¹": 491, "degeneracy": 1, "lies": "18% above the host's phonon bands", "motion": "It's mostly a motion of other atoms, with under a tenth of its kinetic energy on C#1.", "shares_of_its_kinetic_energy": {"Si#2": 0.47, "Si#3": 0.38, "Ge#4": 0.07, "C#1": 0.03}, "moves_for_a_longest_of_1": {"C#1": "0.40 0.00 -0.01", "Si#2": "0.26 -0.69 -0.68", "Si#3": "0.31 0.59 0.59", "Ge#4": "-0.24 0.02 0.02"}, "changes_of_bonds_with_those_moves": {"C#1–Si#2": 0.89, "C#1–Si#3": 0.78, "C#1–Ge#4": 0.64}, "isotopes_in_r²SCAN": [{"change": "¹³C in place of ¹²C at C#1", "wavenumber_cm⁻¹": 490, "shift_cm⁻¹": -0.7}], "by_method_with_64_sites_and_one_k_point_cm⁻¹": {"r²SCAN": 492, "HSE06": 497, "PBEsol": 475, "RPBE": 480}, "methods'_range_as_%_of_their_mean": 4.6}, {"r²SCAN_wavenumber_cm⁻¹": 336, "degeneracy": 1, "lies": "in the gap between the host's phonon bands, from 244 to 345 cm⁻¹", "motion": "It's mostly a motion of other atoms, with under a tenth of its kinetic energy on C#1.", "shares_of_its_kinetic_energy": {"Si#6": 0.39, "Si#3": 0.28, "Ge#5": 0.06}, "moves_for_a_longest_of_1": {"C#1": "0.01 -0.05 -0.04", "Si#2": "-0.18 -0.10 -0.08", "Si#3": "-0.81 0.18 0.16", "Ge#4": "0.05 0.01 0.01", "Ge#5": "-0.02 -0.18 -0.17", "Si#6": "0.56 0.59 0.58"}}], "light_atoms_in_r²SCAN": [{"atom": "C#1", "neighbours_Å": {"Si#2": 1.775, "Si#3": 1.78, "Ge#4": 1.872}, "principal_axes": [{"axis": "0.12 -0.70 -0.70", "force_constant_eV/Å²": 39.0, "own_wavenumber_cm⁻¹": 940, "quartiles_cm⁻¹": [1030, 1030, 1030]}, {"axis": "-0.99 -0.09 -0.09", "force_constant_eV/Å²": 20.7, "own_wavenumber_cm⁻¹": 684, "quartiles_cm⁻¹": [740, 740, 740]}, {"axis": "0.00 -0.71 0.71", "force_constant_eV/Å²": 1.3, "own_wavenumber_cm⁻¹": 172, "quartiles_cm⁻¹": [140, 170, 200]}]}], "bonds_by_method_with_64_sites_and_one_k_point_Å": {"mean from C#1 to Si#2 and Si#3": {"r²SCAN": 1.775, "HSE06": 1.774, "PBEsol": 1.783, "RPBE": 1.781}}, "host_crystal": {"primitive_cell_Å": ["2.7734 -2.7734 0.0000", "-2.7734 0.0000 -2.7734", "2.7734 2.7734 0.0000"], "supercell_matrices": {"64 sites": [[2, 4, 2], [2, 0, 2], [2, 0, -2]]}}, "run_times": ["r²SCAN relaxation, force constants and local modes, in VASP, in the small cell, on a 2×2×2 k-mesh (65 atoms): 10,273 s on 32 vCPUs (AMD EPYC).", "r²SCAN relaxation and displacements, in VASP, in the small cell (65 atoms): 1,563 s on 16 vCPUs (AMD EPYC).", "HSE06 relaxation and displacements, in VASP, in the small cell (65 atoms): 4,720 s on 32 vCPUs (AMD EPYC).", "PBEsol relaxation and displacements, in VASP, in the small cell (65 atoms): 856 s on 16 vCPUs (Intel Xeon).", "RPBE relaxation and displacements, in VASP, in the small cell (65 atoms): 1,067 s on 16 vCPUs (AMD EPYC).", "r²SCAN single point at another spin, in VASP, in the small cell (65 atoms): 197 s on 16 vCPUs (AMD EPYC)."]}